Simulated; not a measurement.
{"material": "R-3 NaBiO₃(0001) on I4₁/amd ScPO₄(110)", "family": "junctions of semiconductors and insulators", "design": {"substrate": "ScPO4", "film": "NaBiO3", "fit": 1}, "method": "One abrupt interface between two stoichiometric slabs in vacuum, at 0 K, with the film strained to the substrate. Indices are on the axes of each space group's standard setting. Each crystal was relaxed beforehand in r²SCAN+rVV10 in VASP. The learned potential PET-MAD ranked its faces and endings, and with D3 chose the arrangement, and but for magnetic metals and some other magnets set the film's thinning and inner displacements and each slab's far face, which DFT holds as they are. r²SCAN+rVV10 in our DFT code (PAW, 480 eV, dipole correction) relaxed up to 6 Å on each side of the interface, and the same atoms of each slab alone, for up to three pairs of endings. The values are those of the pair with the highest work of separation less the cost of its two cuts, which is the potential's less what the bare slabs gain in DFT. Band edges are those of the unstrained bulk crystals in HSE06, plus any spin–orbit shift from r²SCAN in VASP, lined up by the atoms' potentials in each slab's middle, and followed to the interface along any field there.", "check_against_measurements": {"summary": "The valence offsets were compared with published measurements on 103 pairs, whatever face was measured, and the conduction offsets on 40, many of them derived from measured gaps. They were 0.91 and 0.93 eV off (root mean square). Half of the valence offsets were within 0.38 eV, but 19 missed by over 1 eV, and the worst by 3.9 eV. Sorted afterwards, those with a face that is said to be made neutral by a partly filled plane, or with a warning of a field, did no better than predicting no change, and those with a gap of over 6 eV were about 1.2 eV off. The work and the dipole are unchecked. About a fifth of the library was added after this comparison: most of its magnets, ordered alloys and semimetals, every crystal of over 24 atoms, and those with Pr, Nd or a noble gas.", "properties": {"valence offset": {"bar": "missed, with a mean error in a change of 0.92 eV, against a bar of 0.35 and 1.76 for predicting no change", "least_change_taken_as_resolved": "0.95 eV"}, "conduction offset": {"bar": "missed, with a mean error in a change of 0.70 eV, against a bar of 0.35 and 1.42 for predicting no change", "least_change_taken_as_resolved": "0.95 eV"}}}, "known_limit": "Our DFT code often warns that a k-mesh, which is shifted off Γ, lacks the crystal's symmetry. For 107 bulk crystals with that warning, the HSE06 gaps were within 0.1 eV of VASP's. Its effect on the slabs is untested.", "warnings": ["Nothing tests how far the two crystals would react in time, or whether this interface could be grown. Other faces, endings or oxygen contents can give very different values."], "substrate": {"formula": "ScPO4", "space_group": "I4_1/amd", "lattice_lengths_A": [6.562, 6.562, 5.797], "face": "(110)", "cells_in_the_ending": 1, "outer_planes_before_relaxing": "O₂, ScP at 0.8 Å, O₂ at 1.7 Å, O₂ at 2.3 Å", "on_the_relaxed_bare_face": "each element's outermost atom lies at a depth of 0.0 Å for O, 0.8 Å for P and 1.0 Å for Sc", "hse06_gap_eV": 6.71, "r2scan_rvv10_gap_without_spin_orbit_coupling_eV": 5.22, "spin_orbit_coupling_included": false, "bare_ionisation_energy_eV": 9.3, "bare_electron_affinity_eV": 2.59}, "film": {"formula": "NaBiO3", "space_group": "R-3", "lattice_lengths_A": [5.579, 5.579, 15.631], "face": "(0001)", "cells_in_the_ending": 1, "outer_planes_before_relaxing": "Na, O₃ at 1.0 Å, Bi at 2.0 Å, Bi at 2.4 Å", "on_the_relaxed_bare_face": "each element's outermost atom lies at a depth of 0.0 Å for Na, 0.7 Å for O and 1.8 Å for Bi", "note": "The lattice lengths are the unstrained crystal's, and the bare levels the strained film's.", "hse06_gap_eV": 2.64, "r2scan_rvv10_gap_without_spin_orbit_coupling_eV": 1.68, "spin_orbit_coupling_included": true, "bare_ionisation_energy_eV": 6.85, "bare_electron_affinity_eV": 4.22}, "fit": "1 cell of NaBiO₃(0001) on 1 of ScPO₄(110), with [11-20] along [1-1-1], in 26.9 Å² and 88 atoms; the film is strained by +3.9% and −4.0% in the plane and +0.2% along its normal", "values": {"valence_offset_eV": 1.49, "conduction_offset_eV": -2.58, "work_of_separation_J_per_m2": 0.54, "shortest_distance_across_A": 2.29, "interface_dipole_eV": -0.96, "alignment": "straddling (type I), with the lower conduction edge in NaBiO₃ and the higher valence edge in NaBiO₃"}, "standard_errors": {}, "definitions": {"valence_offset_eV": "The film's valence edge less the substrate's.", "conduction_offset_eV": "The film's conduction edge less the substrate's.", "work_of_separation_J_per_m2": "The energy to part the interface into two relaxed slabs, with the film still strained.", "shortest_distance_across_A": "The shortest distance between an atom of the substrate and one of the film.", "interface_dipole_eV": "How far joining raises the film's levels against the substrate's, from where a common vacuum level puts them."}, "search": ["the learned potential PET-MAD, with D3's dispersion, relaxed 32 placings, and has a work of separation of 0.59 J/m² for this one", "ScPO₄ ends, before relaxing and in one cell of its face, in O₂, ScP at 0.8 Å, O₂ at 1.7 Å, O₂ at 2.3 Å", "NaBiO₃ ends, before relaxing and in one cell of its face, in Na, O₃ at 1.0 Å, Bi at 2.0 Å, Bi at 2.4 Å"], "other_endings": [], "bonding": "shortest distance across 2.29 Å (Na–O, the film's atom first); contacts within 1.17 times their covalent radii and 0.7 Å of both atoms' shortest: Na–O 7.4 per nm² at 2.29–2.33 Å", "structure": {"cell_A": [[5.471, 0.0, 0.0], [-2.4, 4.917, 0.0], [0.0, 0.0, 53.76]], "symbols": "O O Sc P O O O O Sc P O O O O Sc P O O O O Sc P O O O O Sc P O O O O Sc P O O O O Sc P O O O O Sc P O O Na O O O Bi Bi O O O Na Na O O O Bi Bi O O O Na Na O O O Bi Bi O O O Na Na O O O Bi Bi O O O Na", "substrate_atoms": 48, "positions_from_the_learned_potential_A": [[4.25, 1.14, 7.28], [-1.17, 3.77, 7.27], [0.33, 4.91, 8.29], [4.27, 2.46, 8.06], [2.99, 2.19, 8.95], [0.07, 2.74, 8.96], [1.24, 0.35, 9.68], [1.83, 4.57, 9.69], [1.54, 2.46, 10.47], [5.47, 0.0, 10.52], [-0.18, 1.27, 11.35], [3.25, 3.64, 11.35], [0.52, 3.65, 11.98], [2.55, 1.27, 11.98], [4.27, 2.46, 12.82], [2.74, 0.0, 12.82], [-0.89, 4.54, 13.66], [3.96, 0.38, 13.66], [2.76, 2.84, 14.3], [0.31, 2.08, 14.3], [0.0, 0.0, 15.14], [1.54, 2.46, 15.14], [1.34, 3.73, 15.98], [1.73, 1.19, 15.98], [4.47, 1.19, 16.62], [-1.4, 3.73, 16.62], [2.74, 0.0, 17.46], [-1.2, 2.46, 17.46], [3.05, 2.08, 18.3], [0.03, 2.84, 18.3], [1.23, 0.38, 18.94], [1.85, 4.54, 18.94], [1.54, 2.46, 19.78], [0.0, 0.0, 19.78], [-0.19, 1.27, 20.63], [3.26, 3.65, 20.63], [0.53, 3.64, 21.27], [2.55, 1.27, 21.26], [4.27, 2.46, 22.12], [0.34, 4.92, 22.1], [-0.91, 4.56, 22.92], [3.97, 0.37, 22.94], [2.8, 2.78, 23.63], [0.24, 2.15, 23.65], [-2.4, 4.91, 24.34], [1.53, 2.47, 24.5], [1.48, 3.78, 25.28], [1.6, 1.13, 25.25], [2.94, 0.6, 46.49], [0.84, 0.52, 45.75], [1.34, 3.55, 45.76], [4.1, 2.38, 45.76], [3.08, 3.83, 44.66], [0.31, 2.14, 44.49], [4.94, 0.5, 43.39], [2.08, 2.4, 43.4], [-0.72, 3.59, 43.37], [2.86, 0.48, 42.36], [3.18, 3.77, 41.49], [1.1, 3.82, 40.49], [3.94, 1.82, 40.5], [1.33, 0.65, 40.5], [0.27, 2.14, 39.49], [2.96, 0.44, 39.12], [-0.27, 3.68, 38.12], [4.76, 0.76, 38.12], [1.9, 1.93, 38.11], [3.12, 3.73, 37.12], [0.33, 2.13, 36.27], [3.72, 2.18, 35.27], [1.09, 0.18, 35.28], [1.56, 3.93, 35.28], [2.89, 0.5, 34.27], [3.19, 3.72, 33.9], [2.36, 2.04, 32.9], [-0.49, 4.04, 32.9], [4.52, 0.29, 32.89], [0.27, 2.07, 31.91], [2.99, 0.43, 31.02], [0.89, 0.38, 30.02], [1.36, 3.42, 29.99], [4.2, 2.22, 30.05], [3.15, 3.65, 28.92], [0.38, 1.97, 28.73], [5.07, 0.34, 27.59], [2.19, 2.18, 27.75], [-0.67, 3.37, 27.61], [2.9, 0.22, 26.9]], "relaxed_positions_A": [[4.25, 1.14, 7.28], [-1.17, 3.77, 7.27], [0.33, 4.91, 8.29], [4.27, 2.46, 8.06], [2.99, 2.19, 8.95], [0.07, 2.74, 8.96], [1.24, 0.35, 9.68], [1.83, 4.57, 9.69], [1.54, 2.46, 10.47], [5.47, 0.0, 10.52], [-0.18, 1.27, 11.35], [3.25, 3.64, 11.35], [0.52, 3.65, 11.98], [2.55, 1.27, 11.98], [4.27, 2.46, 12.82], [2.74, 0.0, 12.82], [-0.89, 4.54, 13.66], [3.96, 0.38, 13.66], [2.76, 2.84, 14.3], [0.31, 2.08, 14.3], [0.0, 0.0, 15.14], [1.54, 2.46, 15.14], [1.34, 3.73, 15.98], [1.73, 1.19, 15.98], [4.47, 1.19, 16.62], [-1.4, 3.73, 16.62], [2.74, 0.0, 17.46], [-1.2, 2.46, 17.46], [3.05, 2.08, 18.3], [0.03, 2.84, 18.3], [1.23, 0.38, 18.94], [1.85, 4.54, 18.94], [1.54, 2.46, 19.78], [0.0, 0.0, 19.78], [-0.19, 1.27, 20.62], [3.26, 3.64, 20.62], [0.53, 3.64, 21.27], [2.55, 1.27, 21.26], [4.27, 2.46, 22.11], [0.34, 4.92, 22.1], [-0.91, 4.55, 22.92], [3.97, 0.37, 22.94], [2.8, 2.78, 23.63], [0.25, 2.15, 23.64], [-2.39, 4.91, 24.36], [1.53, 2.46, 24.49], [1.48, 3.78, 25.27], [1.6, 1.12, 25.23], [2.93, 0.62, 46.43], [0.84, 0.54, 45.69], [1.33, 3.57, 45.7], [4.1, 2.4, 45.7], [3.08, 3.85, 44.61], [0.3, 2.16, 44.44], [4.94, 0.52, 43.33], [2.07, 2.43, 43.34], [-0.72, 3.61, 43.32], [2.86, 0.5, 42.3], [3.18, 3.79, 41.44], [1.09, 3.84, 40.44], [3.94, 1.84, 40.44], [1.33, 0.68, 40.45], [0.27, 2.16, 39.44], [2.96, 0.47, 39.06], [-0.27, 3.71, 38.07], [4.76, 0.78, 38.06], [1.89, 1.95, 38.05], [3.12, 3.75, 37.07], [0.33, 2.16, 36.22], [3.72, 2.2, 35.21], [1.09, 0.21, 35.22], [1.55, 3.95, 35.22], [2.89, 0.52, 34.22], [3.18, 3.74, 33.84], [2.35, 2.07, 32.85], [-0.49, 4.06, 32.84], [4.52, 0.31, 32.83], [0.26, 2.09, 31.85], [2.98, 0.44, 30.97], [0.89, 0.38, 29.94], [1.35, 3.45, 29.91], [4.19, 2.23, 29.98], [3.15, 3.66, 28.85], [0.37, 1.97, 28.66], [5.09, 0.35, 27.51], [2.18, 2.19, 27.69], [-0.68, 3.37, 27.54], [2.91, 0.23, 26.89]], "largest_force_eV_per_A": 0.051}, "run_times": ["structure search with the learned potential PET-MAD and D3 (88 atoms): 217 s on 16 vCPUs (AMD EPYC).", "r²SCAN+rVV10 potentials and edges of a bulk crystal in our DFT code, 2 runs (10 to 12 atoms): 5 to 9 s each on 16 vCPUs (AMD EPYC).", "HSE06 band edges of a bulk crystal in our DFT code, 2 runs (10 to 12 atoms): 9 to 14 s each on 16 vCPUs (AMD EPYC).", "r²SCAN+rVV10 relaxation of a slab in our DFT code, 3 runs (40 to 88 atoms): 39 to 452 s each on 16 vCPUs (Intel Xeon).", "r²SCAN+rVV10 single point of a slab in our DFT code, 3 runs (40 to 88 atoms): 17 to 85 s each on 16 vCPUs (AMD EPYC, Intel Xeon)."]}